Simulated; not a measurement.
{"interface": "coincidence interface of Ru(0001) with O-terminated α-quartz SiO2(0001)", "series": ["Clean interfaces of Ru(0001) with liners and caps", "Clean interfaces of conductors with O-terminated α-quartz SiO2(0001)"], "method": "Plane-wave PAW r²SCAN in our DFT code, at 0 K, with a smooth cutoff centred on 540 eV. The cell is a superlattice of 159 atoms and 82 Å², with no vacuum. The wire, Ru, has its own lattice, and its partner is strained to fit. The atoms and the period were relaxed with 3×3 k-points in the plane and 0.25 eV of Gaussian smearing. The works are from single points with 4×4 k-points and 0.2 eV, extrapolated to no smearing, each with a search for lower electronic states, magnetic ones included. The superlattice's k-points are staggered along z on purpose, for which our DFT code can warn of an asymmetric mesh. A parted cell has 13 Å of vacuum and a dipole correction, and was shaken and relaxed, with the atoms at the superlattice's second interface held. No reconstruction of a bare face was searched for. r²SCAN+rVV10, PBEsol and RPBE are single points on those structures, scaled to their own volumes of Ru.", "search": "The learned potentials PET-MAD-XS and PET-MAD proposed forms of a slab, in two independent searches. They made 102 relaxations and 96 short anneals, over translations of one crystal and over the number of Ru atoms at the interface. DFT's low forms then had 28 anneals of 20 ps on another learned potential. The orientation and the partner's termination were chosen, and not searched. The interface was kept sharp, so mixing and reaction weren't tried. r²SCAN relaxed 30 of the forms. The lowest (on the finer mesh, where several were close), or a more symmetric one within 0.03 eV of it, was closed into the superlattice, whose second interface is as cut. That was relaxed again when shaken, and with the potential's likeliest vacancies and extra Ru atoms. Nothing there was over 0.05 eV lower.", "known_errors": "On the same structures of nine interfaces with small repeats and no magnetic metal, two of them with compound wires, VASP's r²SCAN (with rVV10 for one), on other k-points, gave works of separation within 0.05 J/m², and within 1.4%, of our DFT code's. In 12 interfaces with elemental wires that were drawn at random, and in five on SiO2, further anneals of twice the length, from another seed, found no form over 0.05 eV lower. No conductor's thickness was tested. A real liner is often amorphous, off its formula, oxidised or mixed with the wire, and a small cell has no widely spaced misfit dislocations.", "lab_check": "This sort missed its lab check, of works of adhesion. Differences between pairs were off by 1.35 J/m², or 143% of their measured size. Ours was the weakest of the one to three interfaces that we calculated for a pair. Those are at 0 K, and their bare faces can be far more reactive than real ones, while most measurements were made hot.", "doubts": ["Some of these results are doubtful; see the notes after them."], "works": {"about": "The work of adhesion parts the two materials, and leaves a perfect face of Ru. It's also the work of separation. The last work parts the wire itself, and leaves its 13 nearest atoms in the cell on the partner, in the nearest minimum.", "work_of_parting_within_the_wire_J_m2": {"r²SCAN": 5.56, "r²SCAN+rVV10": 6.32, "PBEsol": 6.12, "RPBE": 4.7}, "bonds_that_the_partners_bare_face_formed_in_r²SCAN_A": {"O-O": [1.61, 1.61, 1.61, 1.61]}, "with_a_thicker_partner": {"about": "The change in r²SCAN's work of adhesion, on the relaxations' mesh, when the partner's middle is repeated and both cells are relaxed again.", "changes": [{"partner_thickness_A": 22.1, "J_m2": 0.0, "percent": 0.0}]}, "weaker_cut_by_the_works_of_separation_and_of_parting": {"between the materials": ["r²SCAN", "r²SCAN+rVV10", "PBEsol", "RPBE"]}}, "r²SCAN": {"surface_cells_of_wire_and_partner": [13, 4], "angle_between_their_shortest_lattice_vectors_deg": 13.9, "wire_strain_percent": 0, "partner_principal_strains_percent": [-0.9, -0.9], "wire_thickness_A": 14.3, "partner_thickness_A": 11.2, "wire_atoms_in_a_full_layer": 13, "wire_atoms_added_at_the_interface": 0, "wires_outer_layers": [{"atoms": 13, "spacing_from_the_partners_first_layer_A": 1.63}], "pairs_across_the_interface": {"Ru-O": {"shortest_A": 1.97, "within_2.54_A": {"pairs_per_nm2": 19.4, "mean_A": 2.16}}, "Ru-Si": {"shortest_A": 2.73, "within_3.08_A": {"pairs_per_nm2": 4.9, "mean_A": 2.97}}}, "layers": {"the wire's first layer": {"Ru": {"atoms": 13, "bader_charge_e": 0.29, "range_of_heights_A": 0.25}}, "the partner's first layer": {"O": {"atoms": 4, "bader_charge_e": -1.35, "range_of_heights_A": 0.21}}, "the wire's middle": {"Ru": {"atoms": 13, "bader_charge_e": 0.0}}, "the partner's middle": {"O": {"atoms": 16, "bader_charge_e": -1.68}, "Si": {"atoms": 4, "bader_charge_e": 3.37}}}, "work_functions_of_the_bare_faces_eV": {"wire": 4.97}, "sum_of_the_sizes_of_the_atoms_moments_muB": {"joined": 0.0, "parted between the materials": 0.0, "parted within the wire": 5.8}, "with_more_or_fewer_of_the_wires_atoms": {"about": "These are on the relaxations' mesh, with atoms taken from or given to bulk Ru. The search's slabs have only about 8 Å of the wire, with a free face, and could slide and rebuild. Their silica's far side is bare and held as cut. The defects began in the wire's first two layers, and were relaxed with the period and the second interface held, so the two can differ.", "lowest_formation_energy_found_in_the_superlattice_eV": {"vacancy": 0.48, "extra atom": 1.0}}}, "structure": {"about": "The superlattice's repeat, relaxed in r²SCAN, in Å. The interface is at z = 12.71, with the wire below it, and x is the wire's [2-1-10].", "cell": [[9.465, 2.342, 0.0], [-6.761, 7.026, 0.0], [0.334, -0.033, 25.426]], "atoms": ["Ru -3.664 5.540 1.264", "Ru -2.303 7.859 1.277", "Ru 4.459 5.527 1.279", "Ru 1.751 5.519 1.280", "Ru -0.962 5.542 1.286", "Ru 1.762 0.834 1.290", "Ru 8.520 3.177 1.296", "Ru -2.319 3.179 1.302", "Ru 3.115 3.180 1.304", "Ru 3.086 7.872 1.309", "Ru 5.804 3.203 1.316", "Ru 0.399 3.177 1.324", "Ru 0.397 7.863 1.329", "Ru -2.320 4.751 3.422", "Ru 0.402 4.754 3.427", "Ru 4.458 7.088 3.428", "Ru -3.654 7.091 3.432", "Ru 1.759 2.404 3.433", "Ru 5.794 4.757 3.433", "Ru 4.450 2.404 3.435", "Ru 1.748 7.083 3.435", "Ru -0.957 7.092 3.436", "Ru -6.362 7.097 3.438", "Ru 3.103 4.748 3.439", "Ru 7.164 2.414 3.446", "Ru -0.958 2.404 3.448", "Ru -2.312 3.191 5.569", "Ru -2.309 7.873 5.569", "Ru 8.512 3.186 5.570", "Ru -3.663 5.536 5.571", "Ru -0.957 5.533 5.572", "Ru 0.394 7.871 5.572", "Ru 3.106 3.191 5.573", "Ru 0.399 3.190 5.575", "Ru 1.750 5.529 5.575", "Ru 4.453 5.535 5.576", "Ru 1.756 0.845 5.580", "Ru 3.103 7.871 5.584", "Ru 5.802 3.189 5.585", "Ru -0.959 2.408 7.702", "Ru -2.301 4.750 7.705", "Ru 1.750 2.403 7.706", "Ru 0.388 4.752 7.706", "Ru 1.743 7.097 7.709", "Ru 0.409 0.072 7.711", "Ru 7.153 2.410 7.711", "Ru 5.799 4.740 7.712", "Ru -0.969 7.101 7.716", "Ru 4.458 7.086 7.716", "Ru 3.110 4.750 7.721", "Ru -3.651 7.097 7.723", "Ru 4.458 2.400 7.729", "Ru 3.102 7.859 9.814", "Ru 0.381 3.173 9.819", "Ru 8.510 3.196 9.823", "Ru -2.314 3.174 9.825", "Ru 1.764 5.528 9.827", "Ru 0.371 7.866 9.852", "Ru -3.653 5.548 9.857", "Ru 3.118 3.201 9.857", "Ru -0.967 5.560 9.858", "Ru 4.442 5.516 9.866", "Ru 1.790 0.833 9.873", "Ru 5.799 3.168 9.891", "Ru -2.316 7.864 9.900", "Ru 0.425 4.718 11.805", "Ru -6.403 7.054 11.820", "Ru 1.700 7.094 11.844", "Ru 1.724 2.427 11.854", "Ru 4.446 7.144 11.856", "Ru -2.313 4.656 11.864", "Ru -0.939 2.410 11.873", "Ru 7.258 2.425 11.896", "Ru 5.819 4.802 11.904", "Ru 3.021 4.728 11.942", "Ru 4.435 2.524 11.951", "Ru -0.855 7.052 12.013", "Ru -3.724 6.984 12.058", "O -2.239 7.968 13.380", "O -3.039 3.649 13.566", "O 1.529 4.519 13.573", "O 8.866 2.169 13.591", "O 0.470 6.909 13.651", "O -4.555 5.758 13.713", "O 3.907 3.319 13.790", "O -0.793 2.402 13.837", "Si 1.054 5.712 14.596", "Si -0.328 1.071 14.616", "Si -3.723 4.680 14.623", "Si 4.486 2.085 14.645", "O 1.220 1.285 15.057", "O 5.961 2.477 15.145", "O 2.278 6.355 15.416", "O -2.568 5.426 15.472", "O 0.013 5.088 15.647", "O 4.850 6.160 15.650", "O 3.638 1.537 15.893", "O 8.376 3.014 15.988", "Si 2.106 1.337 16.402", "Si 6.901 2.580 16.456", "Si 3.464 6.046 16.458", "Si -1.364 5.004 16.470", "O -1.565 3.513 17.046", "O 3.280 4.569 17.074", "O 0.102 8.156 17.147", "O -4.794 6.995 17.229", "O 1.684 2.553 17.383", "O 6.438 3.703 17.525", "O 3.435 7.083 17.684", "O -1.346 6.030 17.712", "Si 2.382 3.783 18.167", "Si -2.248 2.612 18.205", "Si -0.711 7.384 18.307", "Si -5.492 6.091 18.372", "O 1.251 4.730 18.839", "O 4.841 1.240 18.887", "O 6.100 5.810 18.984", "O 2.668 9.119 19.026", "O -1.118 2.121 19.253", "O 3.308 3.282 19.376", "O 0.344 7.086 19.487", "O -4.359 5.809 19.498", "Si 1.157 5.815 20.044", "Si 4.306 2.222 20.047", "Si -0.423 0.915 20.077", "Si -3.570 4.558 20.154", "O 2.624 6.199 20.574", "O 5.526 3.031 20.708", "O 0.962 1.378 20.743", "O -2.120 4.938 20.763", "O 3.538 1.363 21.175", "O 8.043 2.753 21.246", "O 0.363 5.307 21.351", "O 5.052 6.311 21.374", "Si 3.557 6.033 21.892", "Si 2.090 1.326 21.896", "Si 6.592 3.058 21.914", "Si -1.089 5.077 21.990", "O 3.452 4.636 22.679", "O 6.552 4.449 22.728", "O 1.813 2.608 22.830", "O -4.709 7.048 22.891", "O 3.222 7.204 22.991", "O -1.665 6.231 23.013", "O 6.249 1.890 23.028", "O -0.812 3.856 23.058", "Ru -3.401 7.061 24.588", "Ru -0.599 7.055 24.646", "Ru 6.185 4.686 24.655", "Ru 3.458 4.680 24.659", "Ru -5.979 7.071 24.673", "Ru 4.692 7.060 24.674", "Ru -1.950 4.682 24.677", "Ru 2.101 7.044 24.679", "Ru 4.856 2.367 24.683", "Ru 0.694 4.678 24.705", "Ru -0.624 2.400 24.715", "Ru 2.076 2.408 24.726", "Ru 7.449 2.318 24.739"]}, "notes_on_the_results": {"doubts": ["The bare, oxygen-rich face pairs its oxygens in ways that differ from case to case, and the lowest wasn't searched for, so its works may be high.", "For the cell that is parted in the wire our DFT code warned of lost_moment (in r²SCAN, r²SCAN+rVV10, PBEsol and RPBE) and unconfirmed_state (in RPBE)."]}, "run_times": ["search for the interface's forms with the learned potentials PET-MAD-XS and PET-MAD, 2 runs (120 atoms): 867 to 916 s each on 16 vCPUs (AMD EPYC).", "r²SCAN relaxation of a bulk crystal, in our DFT code, 2 runs (2 to 9 atoms): 9 to 12 s each on 8 vCPUs (AMD EPYC).", "r²SCAN relaxation, in our DFT code, 10 runs (116 to 122 atoms): 154 to 313 s each on 16 vCPUs (AMD EPYC).", "r²SCAN relaxation, in our DFT code, 30 runs (116 to 160 atoms): 11 to 364 s each on one H200.", "anneals by molecular dynamics, and relaxations with a learned potential, and not DFT, 7 runs (116 to 122 atoms): 324 to 473 s each on one shared H100.", "r²SCAN relaxation, in our DFT code, 2 runs (117 atoms): 15 to 20 s each on one H100.", "r²SCAN single point, in our DFT code, 7 runs (120 to 159 atoms): 14 to 276 s each on one H200.", "search for the second interface's translation with the learned potential PET-MAD (159 atoms): 192 s on 8 vCPUs (AMD EPYC).", "search for vacancies and extra atoms with the learned potential PET-MAD (159 atoms): 247 s on 16 vCPUs (AMD EPYC).", "r²SCAN+rVV10 relaxation of a bulk crystal, in our DFT code (2 atoms): 15 s on 8 vCPUs (AMD EPYC).", "r²SCAN+rVV10 single point, in our DFT code, 3 runs (159 atoms): 62 to 183 s each on one H200.", "PBEsol relaxation of a bulk crystal, in our DFT code (2 atoms): 14 s on 8 vCPUs (AMD EPYC).", "PBEsol single point, in our DFT code, 4 runs (159 atoms): 33 to 53 s each on one H200.", "RPBE relaxation of a bulk crystal, in our DFT code (2 atoms): 10 s on 8 vCPUs (AMD EPYC).", "RPBE single point, in our DFT code, 4 runs (159 atoms): 37 to 94 s each on one H200.", "r²SCAN+rVV10 single point, in our DFT code (159 atoms): 89 s on one H100.", "r²SCAN relaxation, in our DFT code, 4 runs (159 to 231 atoms): 124 to 612 s each on 32 vCPUs (AMD EPYC, Intel Xeon)."]}